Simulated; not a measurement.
{"reaction": "IrH(PF3)4 + H → Ir(PF3)4 + H2", "what": "Abstraction in the gas: H takes H from Ir.", "about": "One reaction of two uncharged molecules in the gas. The first is a precursor for atomic layer or chemical vapour deposition, a fragment of one or the product of its earlier exchanges, and the other a co-reactant, etchant, by-product or radical that it may meet. Such reactions run where doses overlap, and are only analogues of those on a surface. The reaction was listed by rule, so the same pair may react faster in another way, and its molecules may never have been made. Each is taken as a monomer, though some, such as BH3 and many of Al's, dimerise. Formulas show which atoms are joined, and no multiple bonds.", "method": {"program": "PySCF 2.15.1, in Gaussian basis sets with density fitting. Elements beyond Kr have scalar-relativistic core potentials, and lighter ones no relativity.", "search": "The learned potential OrbMol-v2 searched each molecule's shapes, conformers and spins. It sought the path from random guesses with the bonds half made, and by drawing the free molecules together, and followed each saddle down on both sides. Isomers of one complex are taken to interconvert freely.", "structures": "The lowest few forms of each molecule and the lowest path's saddles were relaxed in ωB97X-D3(BJ), in def2-TZVP with def2-SVP on C and H. So were that path's intermediates, and the reactants' complex and the deepest one where the potential binds them by over 34 kJ/mol, in one whole spin. That functional also gave the harmonic vibrations (by finite differences), the dipoles, the Mayer bond orders and the Hirshfeld charges, whose free atoms are spherical, spin-restricted Hartree–Fock ones.", "energies": "Single points on those structures in def2-TZVPD, with no counterpoise correction. ωB97M-V is the main method, and each molecule has the spin that is lowest in it. Open shells are unrestricted, and so is a singlet saddle, pair's complex or molecule with a partly filled d shell, where ωB97X-D3(BJ) finds that lower. Those states were tested for stability only in that functional, from which the others start. The d⁰ molecules of Cr, Ru and Os were tested too, unless a doubt says otherwise, but are taken as open shells only where all four functionals prefer that by 8 kJ/mol or more, since exact exchange favours it. Other singlet molecules are restricted and untested. r²SCAN has no exact exchange, and usually puts barriers too low. Spin–orbit coupling is left out, but for the levels of free O, OH and halogen atoms, which are from separate first-order PBE0 runs in our DFT code.", "thermal_terms": "Ideal gases at 1 bar, of rigid rotors with unscaled harmonic vibrations, each in one conformer. The entropy of modes under about 100 cm⁻¹ is damped by Grimme's formula. All the methods share these terms.", "rates": "Transition-state theory from the free reactants over each saddle, with Eckart's tunnelling. That is in series with their meeting, as hard spheres 5 Å across, and with the products' parting, by detailed balance with such a meeting (or for a single product, with its falling apart at kT/h). They're forward rates, in the limit of high pressure, with any complex in a steady state. An error of 10 kJ/mol changes one eightfold at 300 °C. The shared entropies' error can be tenfold too, and isn't in the spread."}, "known_errors": ["Against measurements on small molecules, ωB97M-V missed three of our five marks. Its reaction enthalpies are off by 7 kJ/mol on average (8%) in 27 cases with no transition metal, which passed, and by 20 (24%) in 14 with one, which missed. Its 16 rates of abstraction are off threefold on average, which passed. Its 12 other rates are off twentyfold, and their changes between like cases by 106%, which missed. The worst are its only two of transition metals: Ti(NMe2)4 with NH3 is ten million times too slow, for no known reason, and Fe(CO)4 with H2, which changes spin, 20,000 times too fast. Its 20 activation energies are off by 7 kJ/mol (42%), which missed. In that order CCSD(T), which lacks that Ti case, is off by 6%, 16%, elevenfold, eightfold and 21%. Four more cases have no calculated rate. Nearly all the rates are of silanes and germanes, and none is of Mo, W, Ru, Rh or Ir, nor of an exchange between centres, a silylation, an addition to an oxo or a transfer of O.", "In 47 random cases with a rate, most of them small, a separate search from other random starts gave one over ten times higher in 1 (2%), by 300,000 times, and over ten times lower in 2.", "DFT refines only the potential's lowest saddle for a stage, unless that fails. "], "molecules": {"IrH(PF3)4": {"spin": "singlet", "reacting_bonds": ["Ir–H 1.63 Å, order 0.72"], "charges_e": ["Ir -0.23"], "dipole_D": 0.54, "symmetry_number": 3}, "H": {"spin": "doublet", "dipole_D": 0.0, "symmetry_number": 1}, "Ir(PF3)4": {"spin": "doublet", "charges_e": ["Ir -0.24"], "dipole_D": 0.05, "symmetry_number": 4}, "H2": {"spin": "singlet", "reacting_bonds": ["H–H 0.76 Å, order 1.00"], "dipole_D": 0.0, "symmetry_number": 2}}, "reaction_enthalpy_at_298_K_kJ_mol": {"ωB97M-V": -79.5, "PW6B95-D3(BJ)": -95.4, "PBE0-D3(BJ)": -80.3, "r²SCAN-D4": -94.9, "range": "15.9 kJ/mol, 18% of their mean size", "signs": "agree"}, "of_which_zero_point_kJ_mol": 4.1, "reaction_entropy_at_298_K_J_mol_K": 22.1, "ωB97M-V_reaction_free_energy_at_1_bar_kJ_mol": {"100 °C": -87.7, "200 °C": -89.8, "300 °C": -91.9, "400 °C": -93.8}, "paths": [{"whole_spin": "doublet", "tries": 176, "path": "The lowest found. A lower one may exist.", "stages": [{"saddle_between": "the reactants' complex and the products' complex, by descents on the potential, whose saddle is like this one", "imaginary_mode_cm-1": "561i", "enthalpy_over_the_free_reactants_at_298_K_kJ_mol": {"ωB97M-V": 4.5, "PW6B95-D3(BJ)": -2.3, "PBE0-D3(BJ)": -5.3, "r²SCAN-D4": -15.6, "range": "20.1 kJ/mol, of values near zero", "signs": "differ"}, "of_which_zero_point_kJ_mol": -0.7, "entropy_at_298_K_J_mol_K": -92.3, "parting": ["Ir–H 1.66 Å, order 0.66"], "forming": ["H–H 1.52 Å, order 0.06"], "charge_on_the_first_reactants_atoms_e": -0.01, "spin_on_them": 0.2, "structure_Å": "Ir 0.00 0.00 0.00; F -2.51 -2.04 -0.52; P -1.18 -1.85 0.27; F -0.52 -3.23 -0.05; F -1.74 -2.19 1.69; F 0.46 0.51 3.20; P 0.95 0.91 1.77; F 0.86 2.46 1.97; F 2.48 0.73 1.99; F 1.69 -1.86 -2.09; P 1.82 -0.96 -0.83; F 3.00 -0.05 -1.30; F 2.63 -1.94 0.07; F -0.45 2.84 -1.57; P -0.44 1.29 -1.74; F 0.47 1.20 -3.01; F -1.83 1.16 -2.44; H -1.36 0.72 0.62; H -2.62 1.37 1.18"}], "lowest_complexes_found": [{"what": "the reactants' complex", "enthalpy_over_the_free_reactants_at_298_K_kJ_mol": {"ωB97M-V": 0.5, "PW6B95-D3(BJ)": -0.3, "PBE0-D3(BJ)": -0.5, "r²SCAN-D4": -0.4, "range": "1.0 kJ/mol, of values near zero", "signs": "too near zero to tell"}, "entropy_at_298_K_J_mol_K": -58.8, "parting": ["Ir–H 1.63 Å, order 0.72"], "forming": ["H–H 3.06 Å, order 0.00"], "charge_on_the_first_reactants_atoms_e": -0.01, "spin_on_them": 0.01}]}], "rates": {"°C": [100, 200, 300, 400], "log10_rate_constant_cm3_per_molecule_and_s": {"ωB97M-V": [-11.8, -11.5, -11.3, -11.2], "PW6B95-D3(BJ)": [-11.0, -10.9, -10.8, -10.7], "PBE0-D3(BJ)": [-10.5, -10.5, -10.5, -10.4], "r²SCAN-D4": [-9.2, -9.4, -9.6, -9.7], "range": [2.6, 2.1, 1.7, 1.5]}, "ωB97M-V_log10_chance_per_collision": [-3.1, -2.9, -2.8, -2.7], "ωB97M-V_limited_at_300_°C_by": "a saddle", "ωB97M-V_tunnelling_factor_at_the_highest_saddle": [1.2, 1.1, 1.1, 1.1]}, "doubts": ["An open 5d shell has strong spin–orbit coupling, which is left out, and can move these energies by tens of kJ/mol."], "run_times": ["search over shapes, conformers and spins, with the learned potential OrbMol-v2, 3 runs (2 to 18 atoms): 12 to 39 s each on 4 vCPUs (Intel Xeon).", "ωB97X-D3(BJ) relaxations and vibrations, and single points in four functionals, in PySCF, 2 runs (17 to 18 atoms): 4,472 to 9,120 s each on 32 vCPUs (AMD EPYC).", "ωB97X-D3(BJ) relaxations and vibrations, and single points in four functionals, in PySCF, 2 runs (1 to 2 atoms): 3 to 8 s each on 4 vCPUs (AMD EPYC).", "search for a reaction's path, with the learned potential OrbMol-v2, 2 runs (19 atoms): 443 to 686 s each on 16 vCPUs (AMD EPYC, Intel Xeon).", "ωB97X-D3(BJ) saddle search and vibrations, and single points in four functionals, in PySCF (19 atoms): 6,975 s on 32 vCPUs (AMD EPYC).", "ωB97X-D3(BJ) relaxation of a complex, its vibrations, and single points in four functionals, in PySCF (19 atoms): 6,736 s on 32 vCPUs (AMD EPYC)."]}